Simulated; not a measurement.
{"formula": "Au3O2(CO3)2", "space_group": "P2_1/c", "property": "Bader charges", "method": {"name": "r²SCAN, with Bader's analysis of the density", "program": "our DFT code", "known_error": "In our tests on over 100 crystals, our DFT code's and VASP's mean charges of an element differed by 0.01 e in the median, and by about 0.3 e at most, in perchlorates, where our DFT code's match a calculation with all the electrons."}, "notes": ["Sites are numbered by element in the order of the structure's list, and are given only where an element's atoms differ by 0.05 e or more.", "A Bader charge is not an oxidation state: in a salt it's usually smaller, and in an alloy it also counts how the atoms share the space.", "Our own script averages the atoms' charges, and gives any maximum of the density on a bond between two like atoms of a non-metal or metalloid to those atoms.", "The values leave out spin–orbit coupling.", "The remaining notes are on the crystal's structure and ground state.", "r²SCAN can choose the wrong magnetic order, or give one to a crystal that really has none."], "caution": "The crystal's structure or ground state is in some doubt; see the notes after the results.", "structure": {"cell": {"a": 5, "b": 6.143, "c": 11.555, "beta": 90.97}, "sites": [["Au", "2a", 0, 0, 0], ["Au", "4e", 0.2435, 0.0147, 0.5914], ["C", "4e", 0.3323, 0.6655, 0.3183], ["O", "4e", 0.0643, 0.1854, 0.4609], ["O", "4e", 0.1132, 0.5585, 0.3358], ["O", "4e", 0.418, 0.6846, 0.2156], ["O", "4e", 0.4573, 0.7512, 0.9049]], "relaxed_in": "r²SCAN", "starting_structure": "a guess, made by putting other elements into another crystal's structure, and relaxing or resizing it with learned potentials"}, "values": {"mean_charges_e": {"Au": 1.18, "C": 2.37, "O": -1.04}, "charges_of_unlike_sites_e": {"Au1": 1.25, "Au2": 1.15, "O1": -0.78, "O2": -1.09, "O3": -1.12, "O4": -1.16}, "mean_basin_volumes_Å3": {"Au": 18.9, "C": 3.4, "O": 14.2}}, "ground_state": {"method": "r²SCAN", "program": "our DFT code", "energy_above_hull_meV_per_atom": 30, "magnetic_order": "antiferromagnetic"}, "notes_on_the_results": {"notes": ["The remaining notes are on the crystal's structure and ground state.", "The ground state's band edges weren't searched for again with spin–orbit coupling, so its gap with that may be too wide.", "In r²SCAN, a gap as narrow as this crystal's is often half the real one, or less."]}, "run_times": {"this_property": ["Our DFT code, r²SCAN single point with Bader charges (52 atoms, 120 k-points, spin-polarised): 3.6 min on 16 vCPUs (AMD EPYC)."]}}